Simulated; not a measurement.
{"formula": "Ca4PAt5", "space_group": "C2/m", "property": "relaxed structure and formation energy", "method": {"name": "r²SCAN+rVV10", "program": "our DFT code", "known_error": "On compounds with a large volume per atom in our tests, it missed measured formation enthalpies by 0.06 eV per atom and volumes by 1.7% on average."}, "notes": ["A learned potential took the relaxation's first steps, and DFT finished it. No distortion of lower symmetry was looked for, except any that an order of spins or orbitals brings, so the crystal may be unstable against one.", "The values with spin–orbit coupling rest on a further run, with no atom moved. All the others leave it out. In our tests on six compounds, our DFT code and VASP differed by 0.01 eV per atom on average in the coupling's effect on the formation energy.", "The hull is built from a list of measured and predicted phases of these elements, in the same method. Most of those were relaxed by a learned potential and then loosely by DFT, which in a few left the potential's cell as it was.", "A label such as Ca1 counts that element's sites, in the structure's order.", "Our list of phases has no other structure of this formula, so none was compared.", "Nearly all the compounds of At from which the hull is built are copies of like elements' compounds, so a missing competing phase is likelier than usual.", "Spin–orbit coupling, left out unless a result names it, is strong in At. In our r²SCAN tests it raised four astatides' formation energies by 0.2 eV per At atom, lowered KAtF₄'s by as much, and narrowed the astatides' gaps by up to 0.9 eV.", "Astatine has no stable isotope, so this crystal is radioactive.", "The gap in r²SCAN+rVV10 is typically 20 to 30% too narrow, by our tests.", "With spin–orbit coupling a gap in r²SCAN+rVV10 is usually too narrow, so it needn't be nearer the real one than the gap without."], "structure": {"cell": {"a": 19.567, "b": 4.401, "c": 8.877, "beta": 103.33}, "sites": [["Ca", "4i", 0.1496, 0, 0.0778], ["Ca", "4i", 0.498, 0, 0.7836], ["P", "2a", 0, 0, 0], ["At", "2c", 0, 0, 0.5], ["At", "4i", 0.3303, 0, 0.6565], ["At", "4i", 0.3302, 0, 0.1765]], "relaxed_in": "r²SCAN+rVV10", "before_relaxation": {"source": "a guess, made by putting other elements into another crystal's structure, with its cell estimated from like compounds, by learned potentials and a fit to DFT's volumes", "space_group": "C2/m", "cell": {"a": 19.746, "b": 4.409, "c": 8.954, "beta": 103.33}, "sites": [["Ca", "4i", 0.1467, 0, 0.0698], ["Ca", "4i", 0.4962, 0, 0.7883], ["P", "2a", 0, 0, 0], ["At", "2c", 0, 0, 0.5], ["At", "4i", 0.3295, 0, 0.6606], ["At", "4i", 0.3316, 0, 0.1849]]}}, "values": {"formation_energy_eV_per_atom": -1.564, "energy_above_hull_meV_per_atom": 12, "band_gap_eV": 2.45, "gap_is_direct": false, "least_direct_gap_eV": 2.56, "density_g_per_cm3": 5.54, "volume_Å3_per_atom": 37.19, "magnetic_order": "none", "formation_energy_with_spin_orbit_eV_per_atom": -1.451, "band_gap_with_spin_orbit_eV": 2.02, "least_direct_gap_with_spin_orbit_eV": 2.15, "dimensions_of_bonding": 3, "is_polar": false, "nearest_neighbours_Å": {"Ca–P": 2.85, "Ca–At": 3.18}, "neighbours": {"Ca1": "1 P at 2.85 Å and 5 At (2 at 3.18, 2 at 3.24 and 1 at 3.44 Å) [CaPAt₅ octahedron, angles 82 to 97°]", "Ca2": "2 P at 2.92 Å (98° apart) and 4 At (1 at 3.22, 1 at 3.30 and 2 at 3.35 Å) [CaP₂At₄ octahedron, angles 82 to 98°]", "P": "6 Ca (2 at 2.85 and 4 at 2.92 Å)", "At1": "4 Ca at 3.35 Å", "At2": "3 Ca (2 at 3.18 and 1 at 3.22 Å)", "At3": "4 Ca (2 at 3.24, 1 at 3.30 and 1 at 3.44 Å)"}, "shortest_distances_of_other_pairs_Å": {"Ca–Ca": 3.82}, "lowest_mixture_of_other_formulas": [{"formula": "Ca3PAt3", "space_group": "I4_132", "share_of_atoms": 0.7, "formation_energy_eV_per_atom": -1.574, "structure_is_by_analogy": true}, {"formula": "CaAt2", "space_group": "P-3m1", "share_of_atoms": 0.3, "formation_energy_eV_per_atom": -1.583, "structure_is_by_analogy": true}], "energy_above_that_mixture_meV_per_atom": 12}, "notes_on_the_results": {"notes": ["The formation energy is relative to fcc Ca, black P (measured enthalpies usually start from red P or else from white P, which lies higher) and solid At₂ (a calculated form, as the solid has never been made).", "The relaxed crystal is itself among the listed phases, one built by analogy with a form of Ca₄PI₅.", "No moments survive from a start with parallel spins.", "The band gap is indirect, from Γ to the zone-boundary point k = (0.5, 0.5, 0). The least direct gap lies at the zone-boundary point k = (1, 0, 0). Here k is in the reciprocal axes of the conventional cell."]}, "run_times": {"relaxation_and_ground_state": ["The learned potential PET-MAD, first guess at the structure, which DFT may not use (10 atoms): 11 s on 4 vCPUs (AMD EPYC).", "Our DFT code, r²SCAN+rVV10 single point, 2 runs (10 atoms): 38 s (25 k-points) and 98 s (24 k-points, spin-polarised) on 4 vCPUs (Intel Xeon).", "Our DFT code, r²SCAN+rVV10 relaxation, 2 runs (10 atoms): 34 s (120 k-points, 2 steps) and 2.5 min (24 k-points, 22 steps) on 16 vCPUs (Intel Xeon).", "Our DFT code, r²SCAN+rVV10 single point with band energies (10 atoms, 24 k-points, bands at 64 k-points): 22 s on 16 vCPUs (Intel Xeon).", "Our DFT code, r²SCAN+rVV10 single point with band energies (10 atoms, 24 k-points, bands at 32 k-points): 58 s on 4 vCPUs (Intel Xeon).", "Our DFT code, r²SCAN+rVV10+SOC single point with band energies, 2 runs (10 atoms, 25 k-points): 71 s (bands at 10 k-points) and 19 min (with a search for the band edges over many further k-points) on 16 vCPUs (Intel Xeon).", "Together these used 6.6 vCPU-hours."]}}